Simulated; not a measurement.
{"formula": "CsGdNb6Cl18", "space_group": "R3", "property": "orbital make-up of the electronic states", "method": {"name": "r²SCAN+rVV10, with Löwdin's projections of the states", "program": "our DFT code", "known_error": "In our tests on 61 crystals, our DFT code and VASP agreed within 0.05 eV on a centre and 1 point on a share nine times in ten, but another choice of orbitals often changes a share by 10 to 60% of itself, and typically moves a centre by 0.1 eV, or by 0.3 for an early metal's d and 0.7 for a metal's p."}, "notes": ["Our DFT code projects the states on free atoms' orbitals, made orthogonal by Löwdin's method, and our own script averages over energy, so counts and shares are approximate.", "A shell's centre is the mean energy of the middle 80% of its filled states, over all its element's atoms, and its marks are the means around their 10% and 90% points. Its count includes its share of the bonds, so a formally empty shell has one too.", "r²SCAN puts Gd's filled 4f states about 3 eV too high, and its empty ones too low.", "Energies are from the valence-band top, and states are counted down to −12 eV, or −17 for Cs 5p, Gd 5d, Nb 4d and Cl 3p. A shell may have gaps between its marks, so its centre is a mean and needn't be a level. Weight in a distant band can pull a mark far out, and the centre too.", "The shares of the highest filled and the lowest empty state are means over any states that are degenerate with them. Those within 0.3 eV can differ, since a flatter band nearby can outweigh that state.", "The rest of the states lies in shells that aren't named, such as most elements' outer s, or in no orbital, as between the atoms. Most metals' empty p shells aren't projected on, so their neighbours' counts and shares take in part of that weight.", "The empty d shell of Cs isn't projected on, so the other atoms' shares take in part of that weight.", "The d shell of Gd is wide enough to take in part of the neighbours' states, so its weight in the filled states can be too high.", "These states are calculated without spin–orbit coupling, which would split Cs 5p and Gd 4f.", "The remaining notes are on the crystal's structure and ground state.", "The gap of a halide in r²SCAN+rVV10 is typically 25 to 35% too narrow, by our tests.", "r²SCAN+rVV10 can choose the wrong magnetic order, or give one to a crystal that really has none."], "caution": "The crystal's structure or ground state is in some doubt; see the notes after the results.", "values": {"filled_shells": {"Cs 5p": {"electrons_per_atom": 6.0, "centre_eV": -8.47, "lower_mark_eV": -8.5, "upper_mark_eV": -7.6}, "Gd 5d": {"electrons_per_atom": 1.6, "centre_eV": null, "lower_mark_eV": null, "upper_mark_eV": -3.1}, "Gd 4f": {"electrons_per_atom": 7.1, "centre_eV": -5.59, "lower_mark_eV": -5.7, "upper_mark_eV": -5.3}, "Nb 4d": {"electrons_per_atom": 3.8, "centre_eV": -3.21, "lower_mark_eV": null, "upper_mark_eV": -0.9}, "Cl 3p": {"electrons_per_atom": 5.3, "centre_eV": -4.38, "lower_mark_eV": -6.0, "upper_mark_eV": -2.9}}, "shares_within_0.3_eV_of_the_valence_band_top_percent": {"Nb 4d": 61, "Cl 3p": 33, "the rest": 5}, "shares_within_0.3_eV_of_the_conduction_band_bottom_percent": {"Nb 4d": 81, "Cl 3p": 15, "Gd 4f": 1, "the rest": 3}, "shares_of_the_highest_filled_state_percent": {"Nb 4d": 61, "Cl 3p": 34, "the rest": 5}, "shares_of_the_lowest_empty_state_percent": {"Nb 4d": 79, "Cl 3p": 16, "the rest": 5}, "other_spins_edge_below_the_valence_band_top_eV": 0.0, "other_spins_edge_above_the_conduction_band_bottom_eV": 0.0, "top_and_bottom_have_opposite_spins": true}, "structure": {"cell": {"a": 9.343, "c": 25.647}, "sites": [["Cs", "3a", 0, 0, -0.003], ["Gd", "3a", 0, 0, 0.2725], ["Nb", "9b", 0.04, 0.1964, 0.8206], ["Nb", "9b", 0.1784, 0.7085, 0.3949], ["Cl", "9b", 0.0277, 0.2478, 0.2142], ["Cl", "9b", 0.0544, 0.2504, 0.4414], ["Cl", "9b", 0.0481, 0.2303, 0.6644], ["Cl", "9b", 0.1163, 0.6948, 0.0015], ["Cl", "9b", 0.1358, 0.7196, 0.7745], ["Cl", "9b", 0.1461, 0.7149, 0.5498]], "relaxed_in": "r²SCAN+rVV10", "starting_structure": "a guess, made by putting other elements into another crystal's structure, and relaxing or resizing it with learned potentials"}, "ground_state": {"method": "r²SCAN+rVV10", "program": "our DFT code", "energy_above_hull_meV_per_atom": 0, "magnetic_order": "ferromagnetic", "kind_of_order_is_decided_in_this_method": false}, "notes_on_the_results": {"notes": ["Part of Gd 5d lies far down, among the s bands, which pull its lower mark down to −16.0 eV, and can pull its centre too, which comes out at −5.88 eV, so neither is given as a value.", "Part of Nb 4d lies far down, among the s bands, which pull its lower mark down to −7.9 eV, so that isn't given as a value.", "The highest energy at which Cs 5p holds most of the states is −8.43 eV, and the next band begins 1.85 eV above that.", "The remaining notes are on the crystal's structure and ground state.", "The magnetic order is undecided, since the lowest states are too close to rank with confidence. The spins lie 9.3 Å or more apart and hardly couple, so they would be paramagnetic at all but the lowest temperatures."]}, "run_times": {"this_property": ["Our DFT code, r²SCAN+rVV10 single point with density of states (26 atoms, 4×4×4 k-mesh, 7×7×7 k-mesh for the density of states, spin-polarised): 6.8 min on 16 vCPUs (Intel Xeon)."]}}